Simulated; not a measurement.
{"film": "amorphous In–Ga–Zn oxide (In:Ga:Zn = 2:2:1)", "defect": "one Cl in place of an O", "series": "Cl atoms in place of O in amorphous In–Ga–Zn oxide (In:Ga:Zn = 2:2:1), from site to site", "method": "Plane-wave PAW DFT in our DFT code, at the one k-point (¼, ¼, ¼) and at the film's own fixed lattice. r²SCAN found the structures, with the middle of a smooth cutoff at 330 eV in the searches and then at 540 eV. HSE06, DD-PBE0 and HISS are single points at those structures, at 510 eV. DD-PBE0 has 1/ε∞ = 0.278 of exact exchange, by the film's calculated ε∞, and HISS is a double range-separated hybrid. An even number of electrons was relaxed without spin, and then tested for a lower magnetic state in r²SCAN, but not in the hybrids. \"HSE06, relaxed\" is no single point, but has each structure converged again in HSE06. At each charge DFT relaxed starting structures about the site. Where a first round of those gave a form of the wanted sort, with an even number of electrons, a learned potential proposed more. The lowest form of that sort was taken, which needn't be the lowest in the cell. Where hops were searched, it then settled, step by step, into any lower minimum that it reaches with its charge kept, either over less than 0.2 eV or, if that minimum is no hop away, by a way no higher than its lowest hop. The film wasn't annealed about it. At +1 it's the ion Cl⁻ at the chosen O's site, or within 2.5 Å of it. At −1, r²SCAN searched for a form that traps two further electrons on metals, of which one lies within 4.2 Å of that site or of the ion. Where there is none, or the level (+1/−1) lies over the conduction edge, it's a shallow donor as far as this search shows, and any such trap is at most metastable. Its starts had the ion at or beside its site, so that form and level are for an ion that has had no time to diffuse away. Parting into a neutral vacancy and a distant ion is often lower, and is estimated apart, where both were calculated. That adds the vacancy's formation energy to that of the added ion that is its cell's lowest in r²SCAN, with no interaction or barrier. Charge 0 wasn't searched, since all three traps of one electron that we tested gave it to the band in a larger cell. A hop moves the defect by over 1.5 Å, or changes which anions are bonded to each other. It keeps its charge all the way, and in r²SCAN has a barrier back of at least 0.15 eV. Ways on which the charge leaves for a band weren't aimed at, and don't count. A move of under 2.5 Å counts only if the ion both loses a metal and gains one. Changing places with an O was hardly searched. A hop may only cross the void that it's in, and leaving that can take several times as much, so the lowest doesn't show how mobile it is. Its hops were aimed at places between the film's atoms. Most leave its own site vacant, though an O may move in. Those by way of a second vacancy, which may be far lower, weren't searched. A hop's barrier is r²SCAN's highest saddle over the start, with no zero-point energy or correction for images. Where it has several, those within 0.1 eV of that one were tested too, and some lower ones, as where its prefactor is large. Its rate adds the waiting time over any of them that lengthens the wait by a quarter or more in some method. An untested one may still be the slowest. A rate is along that one way, and counts no time in any minimum but the start. A hop's end may fall further. A single hop may be undone, so these aren't the activation energies of diffusion. Climbing-image nudged elastic bands (NEBs) ran towards the likeliest neighbouring minima. A saddle was sought at each hump, and any that converged was relaxed down both sides, until saddles, or NEBs with no hump, joined the two ends, or a few rounds had run. The lowest hops found are given, with each sort of end in turn. Rates are from harmonic transition-state theory with quantum modes and no thermal expansion, times Skodje and Truhlar's tunnelling factor for a parabolic barrier. A prefactor is one saddle's rate divided by exp(−barrier/kT), so it includes the zero-point energy, which the barrier leaves out. Every method's rate has r²SCAN's prefactor, in which any other mode within 15 cm⁻¹ of zero counts as 15. The modes are the whole cell's, at the lower cutoff. Structures and charges are r²SCAN's. A way that was still unjoined after a few rounds of NEBs was dropped, unless those put it under every joined hop, in which case more were run. In, Ga and Zn count as bonded to O, F or N within 2.65, 2.35 and 2.5 Å, and to Cl within 0.35 more. Two anions are bonded within 2.1 Å, or 2.3 with Cl. A metal's count of O leaves out an added O₂. Its bond to O is broken or made if it passes that length by 0.15 Å on both sides.", "film's_making": "The film is modelled by 8 cubic, periodic and stoichiometric cells of 168 atoms, with no surface and no hydrogen of their own. A learned potential cooled each from a melt, at 10 K/ps from 1,900 to 700 K, at no pressure. r²SCAN relaxed the cells to zero pressure, though a cube keeps a shear stress of about 1 GPa, and aged them: it put a vacancy (neutral, and +2) or a proton at each O, or a hydride beside each metal atom, relaxed, undid that and relaxed again, and kept any form that was over 0.04 eV lower with no O–O or metal–metal bond. A wider search can still find lower ones. A sputtered or ALD film isn't made so, and its structure may differ.", "known_errors": "At 14 sites of seven such defects in two compositions, r²SCAN's search was repeated with about twice the starts and paths. Two, of F and Cl in an O's place, found lower starts and hadn't ended. Of the others' 14 lowest barriers, eight stayed within 0.05 eV, and six fell, by 3 to 23%, so a lower hop is often missed. Converged again in cells four times as large, in r²SCAN at the lower cutoff, 13 barriers moved by 0.06 eV (root mean square; 4% of their mean), and one of them by about 20%. Another, which moves 26 atoms, didn't converge there. At the same structures, 94 r²SCAN barriers, none of them O₂'s, differed in VASP by 0.05 eV (root mean square; 4% of their mean), and the oxide ion's by 9%. Against the RPA at the same structures, 131 barriers of F, Cl, N₂ and the oxide ion differed by 8% in r²SCAN, 4% in HSE06, 5% in DD-PBE0 and 14% in HISS (root mean squares, over their mean of 1.3 eV). These defects' prefactors weren't tested, and nor was the harmonic approximation.", "lab_check": "We know of no measured barrier or rate that is surely this defect's, so these values are unchecked.", "cell": {"atoms": "In28 Ga28 Zn14 O98", "side_Å": 12.98, "film's_density_g/cm³": 5.88}, "site": "cell 8, site 84 (In3Zn), an O that was chosen at random, apart from its cell's others", "charges": [{"charge": "+1", "start": {"it_is": "a chloride ion", "its_anions": [{"atom": "Cl", "its_metals_(and_how_many_O_each_has)": "In at 2.57 Å (4 O), In at 2.58 Å (5 O), Zn at 2.76 Å (5 O), In at 2.95 Å (4 O)", "Bader_charge_e": -0.66}]}, "search": "18 relaxations at neighbouring places, 14 NEBs and 13 saddles, some of which may be the same", "hops": [{"hop": "Cl moves to another place", "its_move_Å": 2.81, "its_metals": {"kept": "In2", "lost": "InZn", "gained": "InZn"}, "from_its_site_at_the_start_and_the_end_Å": [0.7, 2.5], "an_O_ends_within_1_Å_of_where_it_was": false, "saddles_on_the_way": 1, "film's_change": {"furthest_move": "Cl by 2.81 Å", "move_over_0.5_Å": "1 Cl, 6 O, 4 Zn and 2 In", "bonds_broken": "4 In–O and 4 Zn–O", "bonds_made": "5 In–O and 4 Zn–O"}, "saddle": {"its_unstable_mode_moves_most": "Cl", "its_anions": [{"atom": "Cl", "its_metals_(and_how_many_O_each_has)": "In at 2.49 Å (4 O), In at 2.55 Å (5 O)", "Bader_charge_e": -0.67}], "atoms_within_3.5_Å_of_the_moving_Cl_xyz": "Cl 0.00 0.00 0.00; In 1.00 -2.15 -0.74; In -2.07 1.02 1.09; O 1.62 2.22 -0.12; Zn 0.09 2.64 -1.22; O 0.00 -2.78 1.03; O -1.84 2.27 -0.65; O 1.77 -1.04 -2.30; Zn 1.13 2.41 1.74; O -2.97 -0.85 0.87; O -0.75 -2.52 -1.86; O -0.81 2.57 1.91; In -1.39 -0.92 -2.93", "imaginary_wavenumber_cm⁻¹": 74}, "end": {"it_is": "a chloride ion", "its_anions": [{"atom": "Cl", "its_metals_(and_how_many_O_each_has)": "In at 2.55 Å (4 O), In at 2.64 Å (5 O), Zn at 2.81 Å (4 O), In at 2.86 Å (5 O)", "Bader_charge_e": -0.66}]}, "end_over_the_start_eV": {"r²SCAN": 1.03, "HSE06": 1.08, "DD-PBE0": 1.08, "HISS": 1.08, "HSE06, relaxed": 1.07}, "barrier_eV": {"r²SCAN": 1.36, "HSE06": 1.42, "DD-PBE0": 1.41, "HISS": 1.42, "HSE06, relaxed": 1.39}, "barrier's_range_across_methods": {"eV": 0.06, "percent_of_their_mean": 4}, "zero-point_change_eV": 0.0, "rates": {"100 °C": {"prefactor_THz": 40.0, "log10_of_the_rate_per_second": {"r²SCAN": -4.7, "HSE06": -5.5, "DD-PBE0": -5.5, "HISS": -5.5, "HSE06, relaxed": -5.1}, "range_in_decades": 0.8}, "250 °C": {"prefactor_THz": 44.0, "log10_of_the_rate_per_second": {"r²SCAN": 0.6, "HSE06": 0.0, "DD-PBE0": 0.0, "HISS": 0.0, "HSE06, relaxed": 0.3}, "range_in_decades": 0.6}, "400 °C": {"prefactor_THz": 46.0, "log10_of_the_rate_per_second": {"r²SCAN": 3.5, "HSE06": 3.0, "DD-PBE0": 3.1, "HISS": 3.1, "HSE06, relaxed": 3.3}, "range_in_decades": 0.5}}, "notes": ["Much of the cell rearranges on the way, so its barrier and prefactor may depend strongly on the cell's size."]}], "barriers_of_the_other_hops_that_were_found,_in_r²SCAN_at_the_lower_cutoff_eV": [1.64, 2.02, 2.29, 3.08, 3.15, 3.35]}], "note_on_the_runs": "A run of rough relaxations has up to four, with the time of all and the steps of the longest.", "run_times": ["rough r²SCAN relaxations of a search, in our DFT code, 5 runs (168 atoms): 311 to 1,393 s each on 4 vCPUs (AMD EPYC, Intel Xeon).", "rough r²SCAN bands, with their saddles and descents, in our DFT code, 14 runs (168 atoms): 218 to 2,483 s each on 4 vCPUs (AMD EPYC, Intel Xeon).", "r²SCAN saddle search and single point, in our DFT code (168 atoms): 293 s on 8 vCPUs (AMD EPYC).", "single points in HSE06, DD-PBE0, HISS, with the search for lower states, in our DFT code, 2 runs (168 atoms): 43 to 44 s each on one H100.", "HSE06 saddle search and single point, in our DFT code (168 atoms): 51 s on one H100.", "r²SCAN relaxation and single point, in our DFT code (168 atoms): 248 s on 8 vCPUs (AMD EPYC).", "HSE06 relaxation and single point, in our DFT code (168 atoms): 23 s on one H100.", "the whole cell's rough r²SCAN force constants, by finite differences, in our DFT code, 2 runs (168 atoms): 185 to 249 s each on one H100."]}